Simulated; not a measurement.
{"formula": "La2MnN3", "space_group": "Immm", "property": "effective masses", "method": {"name": "r²SCAN without spin–orbit coupling or phonons, as the bare bands' conductivity masses, averaged over each edge's carriers at 300 K", "program": "The DFT code and BoltzTraP2 26.3.1", "known_error": "We have no test on magnets, whose masses depend strongly on the functional."}, "notes": ["A carrier's mass is the harmonic mean over directions.", "The distance to the next band is the least at one k-point, among the states within 0.1 eV of the edge.", "The moments are held in their order, which a real crystal may have lost at 300 K. Another order, even of nearly the same energy, can halve or double a heavy mass.", "The remaining notes are on the crystal's structure and ground state.", "r²SCAN can choose the wrong magnetic order, or give one to a crystal that really has none."], "caution": "Some of these results are doubtful; see the notes after them.", "structure": {"cell": {"a": 3.624, "b": 3.911, "c": 12.909}, "sites": [["La", "4i", 0, 0, 0.3507], ["Mn", "2a", 0, 0, 0], ["N", "2d", 0.5, 0, 0.5], ["N", "4i", 0, 0, 0.1571]], "relaxed_in": "r²SCAN", "starting_structure": "a guess, made by putting other elements into another crystal's structure, and relaxing or resizing it with learned potentials"}, "values": {"electron_mass_mₑ": 0.93, "electron_masses_by_direction_mₑ": {"along c": 0.63, "along a": 0.76, "along b": 3.3}, "electron_density_of_states_mass_mₑ": 1.9, "effective_density_of_conduction_states_at_300_K_per_cm3": 6.8e+19, "distance_to_the_next_conduction_band_of_its_spin_eV": 0.59, "hole_mass_mₑ": 1.4, "hole_masses_by_direction_mₑ": {"along c": 1.0, "along a": 1.5, "along b": 1.8}, "hole_density_of_states_mass_mₑ": 3.7, "effective_density_of_valence_states_at_300_K_per_cm3": 1.8e+20, "distance_to_the_next_valence_band_of_its_spin_eV": 0.03}, "ground_state": {"method": "r²SCAN", "program": "dft", "energy_above_hull_meV_per_atom": 0, "magnetic_order": "antiferromagnetic"}, "notes_on_the_results": {"notes": ["The gap of these bands, 0.17 eV, is well under HSE06's, 0.74, but HSE06 can overstate the gaps of such compounds, so either may be the nearer.", "The real crystal may be a metal, without these band edges.", "The magnetic cell is twice as large as the crystal's primitive cell. That folds the bands, so the next band can be the same one, brought from another wavevector.", "The remaining notes are on the crystal's structure and ground state.", "Learned potentials relaxed some other structures of this formula and put them higher, and DFT didn't calculate them, so one may still be lower.", "Calculated moments can open a gap as narrow as this crystal's in one that is really a metal, as r²SCAN's do in TaSe₂, though a real gap may also be wider."]}, "run_times": {"this_property": ["r²SCAN single point with band energies, 6 runs (12 atoms, 200 k-points, spin-polarised): from 7 s (bands at 2 k-points) to 33 s (bands at 277 k-points) on 16 vCPUs (AMD EPYC), summing to 2.3 min.", "BoltzTraP2, band interpolation and Boltzmann transport (12 atoms, 10 bands, 577 irreducible k-points): 9 s on 4 vCPUs (AMD EPYC).", "Together these used 38 vCPU-minutes."]}}